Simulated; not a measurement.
{"reaction": "Co(iPr-amd)2 + CH3 → Co(CH3CH(CH2)NC(CH3)NCH(CH3)CH3)(iPr-amd) + CH4", "what": "Abstraction in the gas: CH3 takes H from C.", "abbreviations": {"iPr-amd": "N,N'-diisopropylacetamidinate, C8H17N2"}, "about": "One reaction of two uncharged molecules in the gas. The first is a precursor for atomic layer or chemical vapour deposition, a fragment of one or the product of its earlier exchanges, and the other a co-reactant, etchant, by-product or radical that it may meet. Such reactions run where doses overlap, and are only analogues of those on a surface. The reaction was listed by rule, so the same pair may react faster in another way, and its molecules may never have been made. Each is taken as a monomer, though some, such as BH3 and many of Al's, dimerise. Formulas show which atoms are joined, and no multiple bonds.", "method": {"program": "PySCF 2.15.1, in Gaussian basis sets with density fitting. Elements beyond Kr have scalar-relativistic core potentials, and lighter ones no relativity.", "search": "The learned potential OrbMol-v2 searched each molecule's shapes, conformers and spins. It sought the path from random guesses with the bonds half made, and by drawing the free molecules together, and followed each saddle down on both sides. Isomers of one complex are taken to interconvert freely.", "structures": "The lowest few forms of each molecule and the lowest path's saddles were relaxed in ωB97X-D3(BJ), in def2-TZVP with def2-SVP on C and H. So were that path's intermediates, and the reactants' complex and the deepest one where the potential binds them by over 34 kJ/mol, in one whole spin. That functional also gave the harmonic vibrations (by finite differences), the dipoles, the Mayer bond orders and the Hirshfeld charges, whose free atoms are spherical, spin-restricted Hartree–Fock ones."}, "no_result": "Co(CH3CH(CH2)NC(CH3)NCH(CH3)CH3)(iPr-amd) has no result, as its calculation crashed, or ran out of time or memory. So no path was sought.", "run_times": ["search over shapes, conformers and spins, with the learned potential OrbMol-v2, 2 runs (54 to 55 atoms): 738 to 891 s each on 16 vCPUs (AMD EPYC, Intel Xeon).", "a molecule's relaxations in PySCF, with no result as it passed its time limit, 2 runs: 60,004 s each on 32 vCPUs (AMD EPYC).", "ωB97X-D3(BJ) relaxations and vibrations, and single points in four functionals, in PySCF (55 atoms): 43,098 s on 60 vCPUs (AMD EPYC).", "search over shapes, conformers and spins, with the learned potential OrbMol-v2, 2 runs (4 to 5 atoms): 9 to 13 s each on 4 vCPUs (AMD EPYC, Intel Xeon).", "ωB97X-D3(BJ) relaxations and vibrations, and single points in four functionals, in PySCF, 2 runs (4 to 5 atoms): 15 to 17 s each on 4 vCPUs (AMD EPYC).", "a molecule's relaxations in PySCF, with no result as it passed its time limit: 60,004 s on 60 vCPUs (AMD EPYC)."]}